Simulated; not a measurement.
{"property": "migration barrier, by several methods", "host": "BaO", "host_structure": "rock-salt", "defect": "vacancy of Ba", "charge": -2, "unpaired_electrons": 0, "definition": "One hop of an atom of Ba into the fully charged vacancy, over the shortest distance between two sites of that element (in r²SCAN's perfect crystal, 3.92 Å), counted from the lower of its two ends. It had one elastic band, and no other path or form was sought, so it needn't be the barrier to long-range diffusion. That charge needn't be the stable one.", "in_every_method": "The structures are r²SCAN's, in fixed supercells on the host's r²SCAN lattice, and the other methods' values are at those. A method shares the doubts of those that it builds on. There is no zero-point, thermal or spin–orbit term, and the two functionals have no added dispersion term. The supercells have no spin polarisation. A charged cell has a uniform background, and no correction, which would nearly cancel in a barrier.", "check_against_measurements": "The measured barriers were in cubic halides, LiH, MgO and SrTiO₃, and all but one were under 1 eV, so they say little of other oxides, nitrides or higher charges, whose errors may be several times as large.", "methods": [{"method": "r²SCAN", "program": "dft", "how": "Plane-wave PAW DFT at 520 eV, in 216 sites. The structures were relaxed with Γ alone, and the value is from single points with one mean-value k-point.", "known_error": "It missed 18 measured barriers of vacancies in simple salts and oxides by 0.10 eV on average (at worst 0.34 too low).", "barrier_eV": 1.22, "energies_of_the_band's_images_as_relaxed_eV": [0.0, 0.25, 0.93, 1.19, 0.93, 0.25, 0.0]}, {"method": "HSE06", "program": "dft", "how": "r²SCAN's value, plus the change from r²SCAN to HSE06 in self-consistent single points, in 64 sites at 520 eV with one mean-value k-point.", "known_error": "It missed 18 measured barriers of vacancies in simple salts and oxides by 0.12 eV on average (at worst 0.38 too low).", "barrier_eV": 1.16}, {"method": "RPA+ on r²SCAN's orbitals", "program": "dft", "how": "r²SCAN's value, plus the change from r²SCAN to exact exchange with random-phase correlation and a local short-range correction, evaluated once on r²SCAN's orbitals. That is for the whole cell of 64 sites at 500 eV, without the cores' correlation, at the one k-point (½, ½, 0).", "known_error": "It missed 18 measured barriers of vacancies in simple salts and oxides by 0.09 eV on average (at worst 0.33 too low). Another k-point moved its change by up to 0.24 eV in a test with a small gap, and by 0.03 or less in four others.", "barrier_eV": 1.47, "each_run_with_its_scf": ["14.3 minutes on 32 vCPUs, with 15 GiB", "12.2 minutes on 32 vCPUs, with 15 GiB"]}, {"method": "RPA+ on HSE06's orbitals", "program": "dft", "how": "HSE06's value, plus the change from HSE06 to exact exchange with random-phase correlation and a local short-range correction, evaluated once on HSE06's orbitals. That is for the whole cell of 64 sites at 500 eV, without the cores' correlation, at the one k-point (½, ½, 0).", "known_error": "It missed 18 measured barriers of vacancies in simple salts and oxides by 0.09 eV on average (at worst 0.34 too low). Other k-points moved its change by up to 0.05 eV in five hops in Si and Ge.", "barrier_eV": 1.45, "each_run_with_its_scf": ["18.7 minutes on 32 vCPUs, with 20 GiB", "15.3 minutes on 32 vCPUs, with 20 GiB"]}, {"method": "CCSD(T) embedded in RPA+", "program": "dft", "how": "The value in RPA+ on HSE06's orbitals, plus the change when coupled cluster with singles, doubles and perturbative triples replaces it for 64 electrons on and around 1 Ba and 7 O, in the same cell and at the same k-point. It keeps about 8 to 11 virtual natural orbitals for each occupied one, with an MP2 correction for more. The rest of the crystal stays in RPA+.", "known_error": "It missed 18 measured barriers of vacancies in simple salts and oxides by 0.09 eV on average (at worst 0.34 too low). A larger region or more virtual orbitals moved it by up to 0.03 eV in five simple closed-shell hops.", "barrier_eV": 1.44, "each_run_with_its_scf_and_rpa": ["51.4 minutes on 32 vCPUs, with 40 GiB", "53.3 minutes on 32 vCPUs, with 40 GiB"]}], "warnings_in_those_runs": {"correlation_precision": "With these settings, the correlated method runs partly below double precision."}, "structures": {"about": "r²SCAN's places in the smaller cell, in Å, of the atoms near the change, at the minimum and then at the saddle, where like atoms are paired by nearness. A star marks CCSD(T)'s region.", "unit_cell_ang": [[5.544, 0.0, 0.0], [0.0, 5.544, 0.0], [0.0, 0.0, 5.544]], "supercell_ang": [[11.088, 0.0, 0.0], [0.0, 11.088, 0.0], [0.0, 0.0, 11.088]], "atoms": ["Ba* 0.00 0.00 0.00 → -1.30 0.52 1.30", "O* 0.30 0.00 2.68 → 0.32 -0.25 2.92", "O* -2.68 0.00 -0.30 → -2.92 -0.25 -0.32", "O* 0.08 -2.77 -0.08 → 0.03 -3.01 -0.03", "O* 0.08 2.77 -0.08 → -0.08 2.73 0.08", "O* -2.68 2.98 2.68 → -2.52 2.73 2.52", "O* 2.86 0.00 -0.12 → 3.06 0.00 -0.11", "O* 0.12 0.00 -2.86 → 0.11 0.00 -3.07", "Ba 0.00 2.69 2.69 → 0.21 3.02 2.81", "Ba -2.69 2.69 0.00 → -2.81 3.02 -0.21"]}, "run_times": ["r²SCAN relaxation of the crystal, in the DFT code (8 atoms): 13 s on 16 vCPUs (AMD EPYC).", "r²SCAN relaxation, in the DFT code, 4 runs (63 to 215 atoms): 14 to 78 s each on 16 vCPUs (AMD EPYC).", "r²SCAN elastic band, in the DFT code, 2 runs (63 to 215 atoms): 39 to 163 s each on 32 vCPUs (AMD EPYC).", "r²SCAN single point, in the DFT code, 4 runs (63 to 215 atoms): 9 to 72 s each on 16 vCPUs (AMD EPYC).", "HSE06 single point, in the DFT code, 2 runs (63 atoms): 37 to 40 s each on 16 vCPUs (AMD EPYC).", "RPA+ single point on r²SCAN's orbitals, in the DFT code, 2 runs (63 atoms): 732 to 862 s each on 32 vCPUs (AMD EPYC).", "RPA+ single point on HSE06's orbitals, in the DFT code, 2 runs (63 atoms): 919 to 1,123 s each on 32 vCPUs (AMD EPYC).", "CCSD(T) within RPA+ single point on HSE06's orbitals, in the DFT code, 2 runs (63 atoms): 3,085 to 3,198 s each on 32 vCPUs (AMD EPYC)."]}